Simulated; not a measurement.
{"material": "R-3 ZnPtF₆(01-12) on P-3m1 GeSb₄Te₇(0001)", "family": "junctions of semiconductors and insulators", "design": {"substrate": "GeSb4Te7", "film": "ZnPtF6", "fit": 1}, "method": "Our DFT code. r²SCAN+rVV10 with PAW at 480 eV and a dipole correction, on two stoichiometric slabs that meet at one interface, in vacuum. A metal's slab is about 12 Å thick, and another's about 18 to 22 Å, or less in the densest crystals. The learned potential PET-MAD, with D3, thins the strained film, relaxes each slab's far face, and searches the placings of a few stored endings. It moves a magnetic metal, and some other magnets, only as a whole, and those thin as a usual metal does. For up to three pairs of endings, DFT then relaxes up to 6 Å on each side of the interface, with the rest of the film rigid, and the same atoms of each slab alone. The values are those of the pair with the highest work of separation less the cost of its two cuts, which is the potential's less what the bare slabs gain in DFT. Band edges are the unstrained bulk crystals' in HSE06, plus spin–orbit shifts from r²SCAN in VASP where an element is as heavy as Cu (in a magnet, only with Se, Br, Te or I). They are lined up by the atoms' potentials in each slab's middle, and followed to the interface along any field there. Where a metal's carriers enter r²SCAN's own bands, they are read just behind the relaxed atoms. The crystals were relaxed once beforehand in VASP's r²SCAN+rVV10, and PET-MAD ranked their faces.", "check_against_measurements": {"summary": "The valence offsets were compared with published measurements on 103 pairs, whatever face was measured, and the conduction offsets on 40, many of them derived from measured gaps. They were 0.91 and 0.93 eV off (root mean square). Half of the valence offsets were within 0.38 eV, but 19 missed by over 1 eV, and the worst by 3.9 eV. Sorted afterwards, those with a face that is said to be made neutral by a partly filled plane, or with a warning of a field, did no better than predicting no change, and those with a gap of over 6 eV were about 1.2 eV off. The work and the dipole are unchecked. About a fifth of the library was added after this comparison: most of its magnets, ordered alloys and semimetals, every crystal of over 24 atoms, and those with Pr, Nd or a noble gas.", "properties": {"valence offset": {"bar": "missed, with a mean error in a change of 0.92 eV, against a bar of 0.35 and 1.76 for predicting no change", "least_change_taken_as_resolved": "0.95 eV"}, "conduction offset": {"bar": "missed, with a mean error in a change of 0.70 eV, against a bar of 0.35 and 1.42 for predicting no change", "least_change_taken_as_resolved": "0.95 eV"}}}, "known_limit": "Our DFT code often warns that a k-mesh, which is shifted off Γ, lacks the crystal's symmetry. For 107 bulk crystals with that warning, the HSE06 gaps were within 0.1 eV of VASP's. Its effect on the slabs is untested.", "no_result": "The band edges of bulk GeSb₄Te₇ couldn't be calculated, so no DFT was run on the interface. The electrons did not reach self-consistency.", "run_times": ["r²SCAN+rVV10 potentials and edges of a bulk crystal in our DFT code, 2 runs (8 to 12 atoms): 7 to 17 s each on 16 vCPUs (AMD EPYC).", "HSE06 band edges of a bulk crystal in our DFT code, 2 runs (8 to 12 atoms): 16 to 36 s each on 16 vCPUs (AMD EPYC, Intel Xeon).", "structure search with the learned potential PET-MAD and D3 (244 atoms): 705 s on 16 vCPUs (AMD EPYC)."]}